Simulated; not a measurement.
{"formula": "BaAgGa", "space_group": "C2/m", "property": "plasma frequency and Fermi velocity", "method": {"name": "r²SCAN", "program": "The DFT code and BoltzTraP2 26.3.1", "known_error": "In our tests on 28 metals, its plasma frequencies missed the measured ones by 13% in the median and were mostly too high, most of all in the magnets Fe and FeSn, at 1.7 and 2.6 times the measured."}, "notes": ["BoltzTraP2 interpolated the bands from 352 irreducible k-points. The sums over the Fermi surface are at 300 K, without spin–orbit coupling. The plasma frequency is Drude's, unscreened. All electrons are taken to have one mean free path λ, which isn't calculated. Correlations that make electrons heavier are left out."], "caution": "The crystal's structure or ground state is in some doubt; see the notes after the results.", "values": {"plasma_frequency_eV": 2.9, "rms_fermi_velocity_1e5_m_per_s": 4.71, "resistivity_times_mean_free_path_1e-16_ohm_m2": 31.8, "lowest_plasma_frequency_eV": 1.91, "highest_plasma_frequency_eV": 3.55, "resistivity_times_mean_free_path_along_best_axis_1e-16_ohm_m2": 21.5, "resistivity_times_mean_free_path_along_worst_axis_1e-16_ohm_m2": 56.1}, "structure": {"cell": {"a": 11.099, "b": 4.874, "c": 8.35, "beta": 132.3}, "sites": [["Ba", "4i", 0.229, 0, 0.1738], ["Ag", "4i", 0.3994, 0, 0.686], ["Ga", "4i", 0.0512, 0, 0.4009]], "relaxed_in": "r²SCAN", "starting_structure": "a guess, made by putting other elements into a known structure and scaling its cell"}, "ground_state": {"method": "r²SCAN", "program": "dft", "energy_above_hull_meV_per_atom": 68, "magnetic_order": "none"}, "notes_on_the_results": {"notes": ["The plasma frequency is 3.55 eV at 9° from a, 2.99 along b and 1.91 at 9° from the normal to the ab plane, with a root mean square of 2.90. On their own k-mesh, these sums have 0.40 states per eV and atom at the Fermi level.", "The resistivity times λ is 21.5 × 10⁻¹⁶ Ω m² at 6° from a, 33.4 along b and 56.1 at 6° from the normal to the ab plane, with a harmonic mean of 31.8.", "The remaining notes are on the crystal's structure and ground state.", "The crystal's relaxation moved far from the starting structure."]}, "run_times": {"this_property": ["r²SCAN single point with band energies, 3 runs (6 atoms, 256 k-points): from 12 s (bands at 143 k-points) to 21 s (bands at 320 k-points) on 16 vCPUs (Intel Xeon), summing to 52 s.", "BoltzTraP2, band interpolation and Boltzmann transport, 2 runs (6 atoms, 4 bands): 5 s (352 irreducible k-points) and 6 s (143 irreducible k-points) on 4 vCPUs (AMD EPYC).", "Together these used 15 vCPU-minutes."]}}